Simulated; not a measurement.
{"series": "Cr in place of Ir at the dislocations of Ir", "what_changes": "the dislocation", "about": "These values are gathered from the members' own records, and the series may have further members that aren't given here. A pair of members is compared in the methods that have both. The methods disagree on it if two put it in opposite orders, each by more than any stated margin, and it's otherwise too close to tell if one is within that margin. Signs are counted likewise. A percentage is null where the mean size is within the margin. Agreement between methods doesn't show that they're right.", "quantities": [{"quantity": "the binding energy at the best place found, in eV (positive for attraction)", "methods_and_checks": ["Plane-wave PAW DFT, on periodic arrays of dislocations 1 to 4 nm apart. PBEsol relaxed the structures, or RPBE those of Fe, Co and Ni, and the other methods are single points. This kind of calculation narrowly missed its check against measurements. r²SCAN gave 9 of 13 bindings within a factor of 1.5 (median error 18%), while H in Al, N in Fe, O in Ta and Ag in Al were 36 to 70% too weak. Differences between like cases had 13 of 16 signs right, but a median error of 53%, where 50% was allowed. That covers only the hosts Al, Fe, Ni, Cu, Ag, Ta and W."], "members": [{"member": "1/2⟨110⟩ 60° dislocation", "PBEsol": 0.3}, {"member": "1/2⟨110⟩ edge dislocation"}]}]}